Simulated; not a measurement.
{"formula": "AcCrOTe2", "space_group": "C2/m", "property": "altermagnetism and spin splitting", "method": {"name": "r²SCAN", "program": "dft", "known_error": "Its classing of a given order agreed with a second analysis for all 137 antiferromagnets in our tests, so it is as sure as the calculated order and structure."}, "notes": ["The values leave out spin–orbit coupling.", "The remaining notes are on the crystal's structure and ground state.", "r²SCAN can give a metal moments that are too large, or that the real one lacks, and can choose the wrong order."], "structure": {"cell": {"a": 12.426, "b": 4.223, "c": 9.071, "beta": 89.72}, "sites": [["Cr", "2a", 0, 0, 0], ["Cr", "2d", 0, 0.5, 0.5], ["Ac", "4i", 0.2221, 0, 0.322], ["O", "4i", 0.3388, 0, 0.5515], ["Te", "4i", 0.0489, 0, 0.6992], ["Te", "4i", 0.3601, 0, 0.9738]], "relaxed_in": "r²SCAN", "starting_structure": "a guess, made by putting other elements into another crystal's structure, and relaxing or resizing it with learned potentials"}, "values": {"is_altermagnet": false, "largest_spin_moment_within_a_sphere_μB": 3.27}, "ground_state": {"method": "r²SCAN", "program": "dft", "energy_above_hull_meV_per_atom": 17, "magnetic_order": "antiferromagnetic"}, "notes_on_the_results": {"notes": ["In the calculated order, spins are parallel out to 5.00 Å, and opposed in all of the Cr1–Cr1 pairs at 6.56 Å and in all of the Cr2–Cr2 pairs at 6.56 Å. An element's sites are numbered as they come in the structure. The real crystal's pattern can be another.", "It isn't an altermagnet, since a translation takes one spin's atoms to the other's, which makes the two spins' bands the same at every k-point. None of the orders that were searched is one."]}}